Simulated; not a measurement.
{"subject": "a clean grain boundary", "material": "TiC (rock salt)", "boundary": "Σ13 (320)[001] symmetric tilt boundary", "method": "Plane-wave PAW DFT in our DFT code, at 0 K, without vibrations or spin–orbit coupling. The cell is a periodic bicrystal of 80 atoms, with two equivalent boundaries about 12 Å apart. r²SCAN relaxed its atoms (to 0.01 eV/Å, from a shaken start in place of the program's test for saddles) and its third vector, with the other two held at r²SCAN's bulk lattice. The boundary's energy is the bicrystal's excess over the perfect crystal, on the same k-points in the plane. The work of separation is the energy to part one boundary into two faces in the same repeat, so it has no plastic work and no larger reconstruction. The faces are as the cut leaves them, and may keep part of the boundary. r²SCAN relaxed the faces on a coarser mesh, and their energy is on the bicrystal's. The values in PBEsol and RPBE are single points on r²SCAN's structures, scaled evenly to each method's own bulk volume. The bicrystal's mesh has 102 k-points, a Gaussian smearing of 0.15 eV is extrapolated to none, and the smooth cutoff's middle is 450 eV in r²SCAN, 450 eV in PBEsol and 450 eV in RPBE. The search for lower electronic states was on for these energies.", "search": "Potentials only proposed the structures. 412 trials, many with annealing, varied the grains' slide and the boundary's number of atoms, in repeats of up to 2 coincidence cells, at the crystal's own composition. Most ran on the learned potential NEP89, and the learned potential PET-MAD ranked the best. The first two searches, which were independent, ended on the same energy. r²SCAN relaxed 5 candidates, and this is the lowest that ended soundly, or the simplest within 0.003 J/m² plus 0.7% of it. The cut is the weakest that the potential found among 69 flat and wavy ones.", "lab_check": "Our energies of conducting compounds' boundaries have no lab check, as we found no usable measurement.", "our_tests": "These are of samples from all our crystals. Of 62 boundaries searched again, about three times as long and from other seeds, 4 fell by 3 to 5% in energy and no other by over 1%. In 30, grains 1.7 times as thick changed the energy by 1.3% on average (at most 6.5%), and the excess volume by 0.03 Å (10% of its mean). Relaxing 13 again, with no symmetry and the program's own tolerances and test for saddles, left 12 within 0.5%, while one grain of the other transformed. On six, VASP's r²SCAN was within 3% of our DFT code's in the work of separation, and in the energy within 4%, or 0.003 J/m² for a twin of 0.02.", "doubts": ["Its work of separation is an upper bound, as a larger repeat or a further search may find a weaker cut."], "geometry": {"relation": "The upper grain is the lower one turned by 180° about the boundary's normal.", "disorientation_deg": 22.6, "lower_grain's_directions": {"x": "[001]", "y": "[2-30]"}, "r²SCAN_lattice_constants_A": [4.328, 4.328, 4.328], "in_series": ["symmetric tilt about [001], at 67.4° (the tilt angle, which is 0° on (100))"]}, "boundary_energy_J_m2": {"r²SCAN": 2.464, "PBEsol": 2.412, "RPBE": 2.184}, "work_of_separation_J_m2": {"r²SCAN": 2.97, "PBEsol": 3.34, "RPBE": 2.28}, "agreement": "The methods agree on the sign of the boundary's energy, and span 11% of r²SCAN's value. The methods agree on the sign of the work of separation, and span 36% of r²SCAN's value.", "r²SCAN_plain_faces": {"about": "r²SCAN relaxed the perfect crystal's slab, 14 Å thick or more and in its smallest repeat, at the flat cut on this plane that the potential found weakest. Where the grains' planes differ, it's the mean of their two slabs. They weren't rebuilt, and here lie well above the faces that the boundary's own cut leaves. The work to those faces is the work of that cleaving less the boundary's energy.", "work_of_cleaving_the_perfect_crystal_J_m2": 6.48, "work_of_separation_to_those_faces_J_m2": 4.02}, "r²SCAN_form": {"about": "A bond joins unlike atoms within 2.7 Å, so any between like atoms go uncounted. An atom is disturbed if its nearest shells, of twelve or more atoms, lie, as a root mean square, over a tenth of the shortest bond from their places in either grain. A hole's radius is the distance from its middle to the nearest nucleus. Counts are for one boundary.", "excess_volume_A3_per_A2": 0.14, "repeat_in_coincidence_cells": 1, "repeat's_area_A2": 33.8, "the_boundary's_plane_is": "no mirror or glide plane", "disturbed_atoms_per_nm2": 47.4, "net_bonds_missing_per_nm2": 0.0, "bonds_cut_in_separation_per_nm2": 29.6, "shortest_distances_A": {"bicrystal": {"C–C": 1.45, "C–Ti": 1.99, "Ti–Ti": 2.53}, "bulk": {"C–C": 3.06, "C–Ti": 2.16, "Ti–Ti": 3.06}}, "roomiest_hole's_radius_A": {"bicrystal": 1.93, "bulk": 1.87}}, "r²SCAN_sites": {"about": "The 12 most disturbed of the boundary's unlike sites, and then the bulk's.", "columns": ["element", "height_over_the_boundary_A", "in_each_repeat", "bonds", "shortest_bond_A", "mean_bond_A", "voronoi_volume_A3", "bader_charge_e"], "rows": [["C", 0.0, 1, 6, 2.06, 2.11, 9.3, -1.75], ["Ti", 1.24, 2, 6, 1.99, 2.2, 10.4, 1.61], ["Ti", 0.0, 1, 6, 1.99, 2.1, 9.7, 1.67], ["C", 0.69, 2, 6, 2.14, 2.34, 9.7, -1.24], ["Ti", 0.0, 1, 6, 2.16, 2.28, 12.0, 1.79], ["C", 0.0, 1, 6, 2.16, 2.3, 11.8, -1.74], ["Ti", 2.1, 2, 6, 2.11, 2.22, 10.8, 1.79], ["C", 2.05, 2, 6, 2.04, 2.21, 10.7, -1.83], ["C", 1.56, 2, 6, 1.99, 2.16, 10.0, -1.81], ["Ti", 1.56, 2, 6, 2.06, 2.17, 10.1, 1.78], ["C", 2.84, 2, 6, 1.99, 2.14, 9.8, -1.82], ["Ti", 2.89, 2, 6, 2.04, 2.23, 10.7, 1.74], ["Ti", "bulk", null, 6, 2.16, 2.16, 10.1, 1.79], ["C", "bulk", null, 6, 2.16, 2.16, 10.1, -1.79]]}, "r²SCAN_other_forms": [{"repeat_in_coincidence_cells": 2, "boundary_energy_J_m2": 2.448, "excess_volume_A3_per_A2": 0.17}, {"repeat_in_coincidence_cells": 2, "boundary_energy_J_m2": 2.494, "excess_volume_A3_per_A2": 0.25}], "r²SCAN_structure": {"about": "The relaxed bicrystal, in Cartesian Å. One boundary lies at z = 12.14, and the other at about 0.", "cell": [[4.328, 0.0, 0.0], [-2.164, 7.802, 0.0], [0.0, 0.0, 24.275]], "atoms": ["C -1.08 6.45 0.00", "C 3.25 3.48 0.00", "Ti 1.08 6.49 0.00", "Ti 1.08 3.61 0.00", "C 0.84 1.60 0.69", "Ti 3.03 1.82 1.24", "Ti -1.14 4.83 1.56", "C 1.02 4.84 1.56", "C 0.95 7.74 2.05", "Ti -1.23 7.74 2.10", "C 3.13 3.00 2.84", "Ti 0.96 3.04 2.89", "C -1.19 6.02 3.32", "Ti 0.98 6.02 3.34", "C 0.96 1.18 3.93", "Ti 3.13 1.18 4.02", "C 0.97 4.21 4.56", "Ti 3.13 4.22 4.60", "Ti -1.20 7.21 5.15", "C 0.97 7.20 5.16", "C 3.13 2.39 5.78", "Ti 0.97 2.38 5.79", "Ti 0.97 5.42 6.35", "C -1.20 5.41 6.36", "C 0.97 0.60 6.98", "Ti 3.13 0.60 6.99", "Ti 3.13 3.58 7.54", "C 0.97 3.60 7.57", "Ti -1.20 6.62 8.12", "C 0.96 6.62 8.20", "Ti 0.98 1.78 8.80", "C 3.14 1.78 8.81", "Ti 0.96 4.76 9.25", "C -1.20 4.80 9.30", "Ti 3.10 0.06 10.04", "C 0.95 0.06 10.09", "C 1.02 2.96 10.57", "Ti 3.19 2.97 10.58", "Ti -1.30 5.98 10.89", "C 0.84 6.20 11.45", "C 3.25 1.35 12.14", "C -1.08 4.32 12.14", "Ti 1.08 1.31 12.14", "Ti 1.08 4.19 12.14", "C 1.32 6.20 12.82", "Ti -0.86 5.98 13.38", "Ti 3.31 2.97 13.70", "C 1.14 2.96 13.70", "C 1.21 0.06 14.19", "Ti 3.39 0.06 14.24", "C -0.96 4.80 14.98", "Ti 1.20 4.76 15.03", "C 3.35 1.78 15.46", "Ti 1.19 1.78 15.48", "C 1.20 6.62 16.07", "Ti -0.96 6.62 16.16", "C 1.20 3.60 16.70", "Ti -0.97 3.58 16.74", "Ti 3.36 0.60 17.29", "C 1.20 0.60 17.30", "C -0.97 5.41 17.91", "Ti 1.20 5.42 17.93", "Ti 1.20 2.38 18.49", "C 3.36 2.39 18.50", "C 1.20 7.20 19.12", "Ti -0.96 7.21 19.12", "Ti -0.97 4.22 19.68", "C 1.20 4.21 19.71", "Ti 3.37 1.18 20.26", "C 1.20 1.18 20.34", "Ti 1.19 6.02 20.94", "C -0.98 6.02 20.95", "Ti 1.20 3.04 21.39", "C 3.36 3.00 21.44", "Ti -0.94 7.74 22.18", "C 1.21 7.74 22.23", "C 1.14 4.84 22.71", "Ti -1.02 4.83 22.71", "Ti 3.47 1.82 23.03", "C 1.32 1.60 23.59"]}, "run_times": ["search for the boundary's low forms, on the learned potential NEP89 (in LAMMPS) and the learned potential PET-MAD, 2 runs: 426 to 531 s each on 16 vCPUs (AMD EPYC).", "r²SCAN relaxation of the bulk, in our DFT code (2 atoms): 14 s on 16 vCPUs (AMD EPYC).", "r²SCAN relaxation of one form of the boundary, with single points of it and of the perfect crystal, in our DFT code, 3 runs (80 atoms): 188 to 402 s each on 16 vCPUs (AMD EPYC, Intel Xeon).", "r²SCAN relaxation of one form of the boundary, with single points of it and of the perfect crystal, in our DFT code, 2 runs (160 atoms): 301 to 400 s each on 32 vCPUs (AMD EPYC, Intel Xeon).", "r²SCAN single points of the bicrystal and the perfect crystal, in our DFT code (80 atoms): 730 s on 16 vCPUs (AMD EPYC).", "search for the weakest cut, on the learned potential PET-MAD (80 atoms): 135 s on 16 vCPUs (AMD EPYC).", "r²SCAN relaxation and single point of the cleaved cell, in our DFT code (80 atoms): 3,018 s on 16 vCPUs (Intel Xeon).", "PBEsol relaxation of the bulk, in our DFT code (2 atoms): 14 s on 16 vCPUs (AMD EPYC).", "PBEsol single points of the bicrystal and the perfect crystal, in our DFT code (80 atoms): 21 s on one H100.", "PBEsol single point of the cleaved cell, in our DFT code (80 atoms): 21 s on one H100.", "RPBE relaxation of the bulk, in our DFT code (2 atoms): 12 s on 16 vCPUs (AMD EPYC).", "RPBE single points of the bicrystal and the perfect crystal, in our DFT code (80 atoms): 39 s on one H100.", "RPBE single point of the cleaved cell, in our DFT code (80 atoms): 21 s on one H100.", "r²SCAN single points of the bicrystal and the perfect crystal, in our DFT code, 2 runs (160 atoms): 49 to 57 s each on one H100.", "search for the perfect crystal's weakest flat cut, on the learned potential PET-MAD (48 atoms): 23 s on 8 vCPUs (AMD EPYC).", "r²SCAN relaxation and single point of the cleaved cell, in our DFT code (48 atoms): 25 s on one H100."]}